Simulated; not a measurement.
{"series": "Pairs of Be on a site of Ga with a defect on a site of N in wurtzite GaN, at the charge -1", "what_changes": "the partner", "about": "These values are gathered from the members' own records, and the series may have further members that aren't given here. A pair of members is compared in the methods that have both. The methods disagree on it if two put it in opposite orders, each by more than any stated margin, and it's otherwise too close to tell if one is within that margin. Signs are counted likewise. A percentage is null where the mean size is within the margin. Agreement between methods doesn't show that they're right.", "quantities": [{"quantity": "the relaxation volume with the Fermi level tied to the valence band's edge, in Å³", "methods_and_checks": ["Plane-wave PAW DFT, from supercells' stresses, with each method on its own lattice. Against measurements, and as a share of their mean size, HSE06 missed the volumes of 12 dopants in Si, Ge, GaAs and diamond by 20% on average, the pressure shifts of 16 levels in Si, Ge, GaAs and InP by 19%, and the traceless dipoles of 6 defects in Si and diamond by 26%, with every clear sign right. Most of those levels' shifts are largely the band's own. No other host was checked, and so no oxide or nitride."], "members": [{"member": "As on a site of N", "HSE06": 9.8, "DD-r²SCAN": 9.8, "r²SCAN": 9.7}, {"member": "F on a site of N", "HSE06": -2.0, "DD-r²SCAN": -2.0, "r²SCAN": -2.2}, {"member": "P on a site of N", "HSE06": 7.0, "DD-r²SCAN": 7.1, "r²SCAN": 6.9}], "agreement": {"margin": 0.7, "all methods": {"on_each_member's_sign": {"agree": 3, "disagree": 0}, "on_each_pair's_order": {"agree": 3, "disagree": 0}}, "DD-r²SCAN against HSE06": {"on_each_member's_sign": {"agree": 3, "disagree": 0}, "on_each_pair's_order": {"agree": 3, "disagree": 0}, "mean_difference": 0.0333, "mean_absolute_difference_as_percent_of_the_mean_size": 0.5, "mean_absolute_difference_in_changes_between_members_as_percent_of_their_mean_size": 0.8}, "r²SCAN against HSE06": {"on_each_member's_sign": {"agree": 3, "disagree": 0}, "on_each_pair's_order": {"agree": 3, "disagree": 0}, "mean_difference": -0.133, "mean_absolute_difference_as_percent_of_the_mean_size": 2.1, "mean_absolute_difference_in_changes_between_members_as_percent_of_their_mean_size": 0.8}}}]}